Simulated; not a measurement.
{"material": "P6₃/mcm Sc₅Ge₃(10-10) on R-3 CaSnO₃(01-12)", "family": "metals on semiconductors and insulators", "design": {"substrate": "CaSnO3 R-3", "film": "Sc5Ge3", "fit": 1}, "method": "One abrupt interface between two stoichiometric slabs in vacuum, at 0 K, with the film strained to the substrate. Each crystal was relaxed beforehand in r²SCAN+rVV10 in VASP. The learned potential PET-MAD ranked its faces and endings, and with D3 chose the arrangement, and but for a ferromagnet set the film's thinning and inner displacements and each slab's far face, which DFT holds as they are. r²SCAN+rVV10 in our DFT code (PAW, 480 eV, dipole correction) relaxed up to 6 Å on each side of the interface, and the same atoms of each slab alone, for up to three pairs of endings. The values are those of the pair with the highest work of separation less what its two cuts cost in the potential. Band edges are those of the unstrained bulk crystals in HSE06, plus any spin–orbit shift from r²SCAN in VASP, lined up by the atoms' potentials in each slab's middle, and followed to the interface along any field there.", "check_against_measurements": {"summary": "The barriers were compared with published measurements on 249 pairs, whatever face was measured and with a pair's two barriers related by its measured gap, and were 0.45 eV off for electrons and 0.53 for holes (root mean square), with the largest misses on wide gaps. Their differences between two substrates under one metal beat predicting none, though for electrons only narrowly without the gaps of over 5 eV, but those between two metals on one substrate didn't: they were 0.44 eV off against 0.38, though 70% of those measured at 0.2 eV or more had the right sign. The works were compared with those of 62 pairs, mostly from liquid drops on ceramics or glass and then raised by 28% (the median by which the solid metals' calculated surface energies exceed their liquids' measured surface tensions), and were 0.76 J/m² too high on average, most of all on nitrides, SiC and diamond, and their differences were worse than predicting none (1.04 against 0.54 J/m²). The dipole is unchecked. Where two metals' barriers were calculated to differ by 0.65 eV or more, the measured difference was typically a third of that, so a ranking of metals is the calculation's, and may not hold in real contacts. The 25 electron barriers that were calculated at 0.6 eV or less, with 1.5 eV or more for holes, were 0.5 eV too low on average. About a fifth of the library was added after this comparison: most of its magnets, ordered alloys and semimetals, every crystal of over 24 atoms, and those with Pr, Nd or a noble gas. Eleven electron barriers with those metals, seven of them Cr's, were then 0.77 eV off, or 0.43 without Cr on BN, which was 2.2 eV too low. Three more were stopped unfinished.", "properties": {"electron barrier": {"bar": "missed, with an error in a change of substrate of 0.63 eV, against a bar of 0.40 and 1.31 for predicting no change", "least_change_taken_as_resolved": "0.65 eV"}, "hole barrier": {"bar": "missed, with an error in a change of substrate of 0.80 eV, against a bar of 0.40 and 1.71 for predicting no change", "least_change_taken_as_resolved": "0.8 eV"}}, "failed": {"a barrier's change between two metals on one substrate": "an error of 0.44 eV, against a bar of 0.40 and 0.38 for predicting no change", "work of separation": "an error in a change of 1.04 J/m², against a bar of 0.45 and 0.54 for predicting no change"}}, "warnings": ["Nothing tests whether the two crystals would react, or whether this interface could be grown. Other faces, endings or oxygen contents can give very different values."], "caution": "Some of these results are doubtful; see the notes after them.", "substrate": {"formula": "CaSnO3", "space_group": "R-3", "lattice_lengths_A": [5.504, 5.504, 15.254], "face": "(01-12)", "cells_in_the_ending": 1, "outer_planes_before_relaxing": "O₂, CaSn at 0.5 Å, O₂ at 1.3 Å, CaSnO at 2.2 Å", "hse06_gap_eV": 4.8, "spin_orbit_coupling_included": true, "bare_ionisation_energy_eV": 7.04, "bare_electron_affinity_eV": 2.23}, "film": {"formula": "Sc5Ge3", "space_group": "P6_3/mcm", "lattice_lengths_A": [7.926, 7.926, 5.889], "face": "(10-10)", "cells_in_the_ending": 1, "outer_planes_before_relaxing": "Sc₂, Sc₂ at 0.6 Å, Ge₂ at 1.0 Å, Ge₂ at 2.5 Å", "bare_work_function_eV": 3.23}, "fit": "2 cells of Sc₅Ge₃(10-10) on 3 of CaSnO₃(01-12), with [0001] along [01-1-1], in 99.0 Å² and 214 atoms; the film is strained by +4.2% and +1.8% in the plane and −1.0% along its normal", "values": {"electron_barrier_eV": 0.49, "hole_barrier_eV": 4.31, "work_of_separation_J_per_m2": 3.04, "shortest_distance_across_A": 1.96, "interface_dipole_eV": 0.5}, "standard_errors": {}, "definitions": {"electron_barrier_eV": "The substrate's conduction edge less the Fermi level.", "hole_barrier_eV": "The Fermi level less the substrate's valence edge.", "work_of_separation_J_per_m2": "The energy to part the interface into two relaxed slabs, with the film still strained.", "shortest_distance_across_A": "The shortest distance between an atom of the substrate and one of the film.", "interface_dipole_eV": "How far joining raises the film's levels against the substrate's, from where a common vacuum level puts them."}, "search": ["the learned potential PET-MAD, with D3's dispersion, relaxed 40 placings of 3 pairs of endings, and has a work of separation of 3.06 J/m² for this one", "CaSnO₃ ends, before relaxing and in one cell of its face, in O₂, CaSn at 0.5 Å, O₂ at 1.3 Å, CaSnO at 2.2 Å", "Sc₅Ge₃ ends, before relaxing and in one cell of its face, in Sc₂, Sc₂ at 0.6 Å, Ge₂ at 1.0 Å, Ge₂ at 2.5 Å"], "other_endings": ["in the same DFT with Sc₅Ge₃ ending in Ge₂, Sc₂ at 0.4 Å, Sc₂ at 1.0 Å, Sc₂Ge₂ at 2.7 Å, which ranks 0.46 J/m² behind: electron barrier 0.31 eV, hole barrier 4.50 eV, dipole +2.00 eV and work of separation 2.57 J/m²", "in the same DFT with Sc₅Ge₃ ending in Sc₂Ge₂, Sc₂ at 1.7 Å, Sc₂ at 2.3 Å, Ge₂ at 2.7 Å, which ranks 0.98 J/m² behind: electron barrier 0.80 eV, hole barrier 4.00 eV, dipole +0.21 eV and work of separation 2.06 J/m²"], "bonding": "shortest distance across 1.96 Å (Sc–O, the film's atom first); contacts within 1.17 times their covalent radii and 0.7 Å of both atoms' shortest: Sc–O 13.1 per nm² at 1.96–2.21 Å, Sc–Sn 1.0 per nm² at 2.98 Å, Ge–Ca 2.0 per nm² at 3.17–3.19 Å", "structure": {"cell_A": [[0.0, 5.996, 0.0], [-16.511, 0.0, 0.0], [0.0, 0.0, 46.08]], "symbols": "O O Ca Sn O O Sn Ca O O O O Ca Sn O O Sn Ca O O O O Ca Sn O O Sn Ca O O O O Ca Sn O O Sn Ca O O O O Ca Sn O O Sn Ca O O O O Ca Sn O O Sn Ca O O O O Ca Sn O O Sn Ca O O O O Ca Sn O O Sn Ca O O O O Ca Sn O O Sn Ca O O O O Ca Sn O O Sn Ca O O O O Ca Sn O O Sn Ca O O O O Ca Sn O O Sn Ca O O O O Ca Sn O O Sn Ca O O O O Ca Sn O O Sn Ca O O O O Ca Sn O O Sn Ca O O Sc Sc Ge Ge Sc Sc Sc Sc Ge Ge Ge Ge Sc Sc Sc Sc Sc Sc Ge Ge Sc Sc Sc Sc Ge Ge Ge Ge Sc Sc Sc Sc Sc Sc Ge Ge Sc Sc Sc Sc Ge Ge Ge Ge Sc Sc Sc Sc Sc Sc Ge Ge Sc Sc Sc Sc Ge Ge Ge Ge Sc Sc Sc Sc", "substrate_atoms": 150, "positions_from_the_learned_potential_A": [[-10.39, 4.53, 6.83], [-9.32, 1.42, 7.11], [-8.4, 3.56, 7.12], [-5.46, 0.31, 7.49], [-6.67, 1.91, 7.91], [-7.2, 5.29, 8.17], [-8.28, 0.9, 8.87], [-11.05, 3.63, 8.98], [-10.05, 5.94, 9.3], [-8.9, 2.86, 9.42], [-7.58, 0.98, 10.8], [-6.46, 3.86, 11.09], [-11.03, 0.1, 11.29], [-8.26, 2.9, 11.37], [-9.38, 4.47, 12.06], [-9.88, 1.83, 12.24], [-11.01, 3.41, 12.92], [-8.26, 0.2, 13.06], [-7.29, 2.45, 13.22], [-6.17, 5.35, 13.48], [-10.34, 3.48, 14.87], [-9.22, 0.39, 15.13], [-8.26, 2.63, 15.28], [-5.5, 5.42, 15.42], [-6.63, 1.0, 16.1], [-7.13, 4.36, 16.28], [-8.26, 5.94, 16.97], [-11.01, 2.73, 17.1], [-10.05, 4.97, 17.26], [-8.92, 1.88, 17.52], [-7.59, 0.01, 18.91], [-6.47, 2.91, 19.17], [-11.01, 5.16, 19.33], [-8.26, 1.95, 19.46], [-9.38, 3.52, 20.15], [-9.88, 0.89, 20.32], [-11.01, 2.46, 20.94], [-8.31, 5.26, 21.14], [-7.31, 1.52, 21.3], [-6.2, 4.51, 21.43], [-10.55, 2.3, 23.0], [-9.71, 5.57, 23.91], [-8.33, 1.82, 23.27], [-5.67, 4.72, 23.37], [-6.79, 0.33, 24.02], [-7.45, 3.75, 23.92], [-8.04, 5.22, 25.32], [-10.79, 1.15, 25.27], [-11.14, 3.42, 25.49], [-8.52, 1.57, 25.71], [-4.89, 4.53, 6.83], [-3.82, 1.42, 7.11], [-2.9, 3.56, 7.12], [-16.47, 0.31, 7.49], [-1.16, 1.91, 7.91], [-1.7, 5.29, 8.17], [-2.78, 0.9, 8.87], [-5.54, 3.63, 8.98], [-4.55, 5.94, 9.3], [-3.4, 2.86, 9.42], [-2.07, 0.98, 10.8], [-0.96, 3.86, 11.09], [-5.52, 0.1, 11.29], [-2.75, 2.9, 11.37], [-3.88, 4.47, 12.06], [-4.38, 1.83, 12.24], [-5.5, 3.41, 12.92], [-2.75, 0.2, 13.06], [-1.79, 2.45, 13.22], [-0.67, 5.35, 13.48], [-4.84, 3.48, 14.87], [-3.71, 0.39, 15.13], [-2.75, 2.63, 15.28], [-0.0, 5.42, 15.42], [-1.12, 1.0, 16.1], [-1.63, 4.36, 16.28], [-2.75, 5.94, 16.97], [-5.5, 2.73, 17.1], [-4.54, 4.97, 17.26], [-3.42, 1.88, 17.52], [-2.09, 0.01, 18.91], [-0.96, 2.91, 19.17], [-5.5, 5.16, 19.33], [-2.75, 1.95, 19.46], [-3.88, 3.52, 20.15], [-4.38, 0.89, 20.32], [-5.52, 2.5, 20.99], [-2.79, 5.26, 21.09], [-1.81, 1.52, 21.34], [-0.72, 4.44, 21.44], [-4.99, 2.71, 23.0], [-3.78, 5.44, 23.22], [-3.02, 1.67, 23.32], [-0.12, 4.59, 23.32], [-1.31, 0.1, 24.16], [-1.66, 3.35, 24.05], [-2.75, 4.85, 25.0], [-6.05, 2.32, 25.25], [-5.29, 4.55, 25.44], [-4.0, 1.41, 25.88], [-15.89, 4.53, 6.83], [-14.82, 1.42, 7.11], [-13.91, 3.56, 7.12], [-10.96, 0.31, 7.49], [-12.17, 1.91, 7.91], [-12.71, 5.29, 8.17], [-13.78, 0.9, 8.87], [-0.04, 3.63, 8.98], [-15.56, 5.94, 9.3], [-14.41, 2.86, 9.42], [-13.08, 0.98, 10.8], [-11.96, 3.86, 11.09], [-0.02, 0.1, 11.29], [-13.76, 2.9, 11.37], [-14.88, 4.47, 12.06], [-15.39, 1.83, 12.24], [-16.51, 3.41, 12.92], [-13.76, 0.2, 13.06], [-12.8, 2.45, 13.22], [-11.67, 5.35, 13.48], [-15.84, 3.48, 14.87], [-14.72, 0.39, 15.13], [-13.76, 2.63, 15.28], [-11.01, 5.42, 15.42], [-12.13, 1.0, 16.1], [-12.63, 4.36, 16.28], [-13.76, 5.94, 16.97], [-16.51, 2.73, 17.1], [-15.55, 4.97, 17.26], [-14.42, 1.88, 17.52], [-13.09, 0.01, 18.91], [-11.97, 2.91, 19.17], [-16.51, 5.16, 19.33], [-13.76, 1.95, 19.46], [-14.88, 3.52, 20.15], [-15.39, 0.89, 20.32], [-0.01, 2.45, 20.97], [-13.74, 5.18, 21.26], [-12.78, 1.47, 21.31], [-11.44, 4.44, 21.57], [-15.75, 2.69, 22.9], [-15.01, 5.87, 23.27], [-13.7, 1.77, 23.29], [-11.09, 4.15, 23.58], [-13.11, 0.51, 25.31], [-13.08, 3.97, 23.57], [-14.28, 4.72, 25.03], [-0.06, 1.77, 24.92], [-0.9, 2.91, 26.81], [-15.71, 0.36, 26.76], [-9.83, 0.13, 39.25], [-6.64, 3.15, 39.24], [-7.15, 0.13, 39.12], [-9.32, 3.13, 39.12], [-5.12, 0.13, 37.49], [-11.34, 3.13, 37.49], [-8.23, 1.63, 36.91], [-8.23, 4.63, 36.9], [-5.69, 3.13, 36.65], [-10.77, 0.13, 36.65], [-6.61, 0.14, 35.08], [-9.85, 3.13, 35.08], [-4.1, 1.63, 34.69], [-4.1, 4.63, 34.69], [-7.25, 3.13, 34.08], [-9.22, 0.13, 34.08], [-6.22, 0.14, 32.44], [-10.24, 3.13, 32.44], [-11.45, 0.13, 32.44], [-5.02, 3.14, 32.44], [-9.23, 0.17, 30.76], [-7.24, 3.04, 30.85], [-12.37, 1.71, 30.18], [-12.4, 4.72, 30.19], [-9.84, 3.13, 29.77], [-6.54, 0.27, 29.71], [-10.84, 0.24, 28.25], [-5.77, 2.94, 28.37], [-8.34, 1.57, 27.68], [-8.07, 4.57, 28.24], [-11.34, 3.57, 27.41], [-4.81, 5.79, 26.97], [-1.57, 0.13, 39.25], [-14.89, 3.15, 39.24], [-15.4, 0.13, 39.12], [-1.06, 3.13, 39.12], [-13.38, 0.13, 37.49], [-3.09, 3.13, 37.49], [-16.49, 1.63, 36.91], [-16.49, 4.63, 36.9], [-13.94, 3.13, 36.65], [-2.52, 0.13, 36.65], [-14.87, 0.14, 35.08], [-1.59, 3.13, 35.08], [-12.36, 1.63, 34.69], [-12.36, 4.63, 34.69], [-15.5, 3.13, 34.08], [-0.96, 0.13, 34.08], [-14.48, 0.14, 32.44], [-1.98, 3.13, 32.44], [-3.19, 0.13, 32.44], [-13.27, 3.14, 32.44], [-0.95, 0.06, 30.85], [-15.51, 3.18, 30.78], [-4.02, 1.58, 30.2], [-4.16, 4.56, 30.09], [-1.6, 3.2, 29.86], [-14.88, 0.14, 29.86], [-2.41, 0.07, 28.45], [-13.98, 3.23, 28.25], [-0.05, 1.61, 28.15], [-0.03, 4.61, 27.7], [-2.98, 2.59, 27.18], [-13.64, 0.5, 27.31]], "relaxed_positions_A": [[-10.39, 4.53, 6.83], [-9.32, 1.42, 7.11], [-8.4, 3.56, 7.12], [-5.46, 0.31, 7.49], [-6.67, 1.91, 7.91], [-7.2, 5.29, 8.17], [-8.28, 0.9, 8.87], [-11.05, 3.63, 8.98], [-10.05, 5.94, 9.3], [-8.9, 2.86, 9.42], [-7.58, 0.98, 10.8], [-6.46, 3.86, 11.09], [-11.03, 0.1, 11.29], [-8.26, 2.9, 11.37], [-9.38, 4.47, 12.06], [-9.88, 1.83, 12.24], [-11.01, 3.41, 12.92], [-8.26, 0.2, 13.06], [-7.29, 2.45, 13.22], [-6.17, 5.35, 13.48], [-10.34, 3.48, 14.87], [-9.22, 0.39, 15.13], [-8.26, 2.63, 15.28], [-5.5, 5.42, 15.42], [-6.63, 1.0, 16.1], [-7.13, 4.36, 16.28], [-8.26, 5.94, 16.97], [-11.01, 2.73, 17.1], [-10.05, 4.97, 17.26], [-8.92, 1.88, 17.52], [-7.59, 0.01, 18.91], [-6.47, 2.91, 19.17], [-11.01, 5.16, 19.33], [-8.26, 1.95, 19.46], [-9.38, 3.52, 20.15], [-9.88, 0.89, 20.32], [-11.03, 2.46, 20.95], [-8.32, 5.25, 21.24], [-7.31, 1.51, 21.27], [-6.2, 4.5, 21.39], [-10.58, 2.34, 22.98], [-9.68, 5.67, 23.73], [-8.38, 1.8, 23.22], [-5.69, 4.71, 23.34], [-6.83, 0.32, 23.93], [-7.5, 3.74, 23.77], [-8.08, 5.16, 25.22], [-10.68, 1.25, 25.21], [-10.76, 3.64, 25.44], [-8.46, 1.6, 25.69], [-4.89, 4.53, 6.83], [-3.82, 1.42, 7.11], [-2.9, 3.56, 7.12], [-16.47, 0.31, 7.49], [-1.16, 1.91, 7.91], [-1.7, 5.29, 8.17], [-2.78, 0.9, 8.87], [-5.54, 3.63, 8.98], [-4.55, 5.94, 9.3], [-3.4, 2.86, 9.42], [-2.07, 0.98, 10.8], [-0.96, 3.86, 11.09], [-5.52, 0.1, 11.29], [-2.75, 2.9, 11.37], [-3.88, 4.47, 12.06], [-4.38, 1.83, 12.24], [-5.5, 3.41, 12.92], [-2.75, 0.2, 13.06], [-1.79, 2.45, 13.22], [-0.67, 5.35, 13.48], [-4.84, 3.48, 14.87], [-3.71, 0.39, 15.13], [-2.75, 2.63, 15.28], [0.0, 5.42, 15.42], [-1.12, 1.0, 16.1], [-1.63, 4.36, 16.28], [-2.75, 5.94, 16.97], [-5.5, 2.73, 17.1], [-4.54, 4.97, 17.26], [-3.42, 1.88, 17.52], [-2.09, 0.01, 18.91], [-0.96, 2.91, 19.17], [-5.5, 5.16, 19.33], [-2.75, 1.95, 19.46], [-3.88, 3.52, 20.15], [-4.38, 0.89, 20.32], [-5.52, 2.5, 20.99], [-2.73, 5.24, 21.13], [-1.81, 1.53, 21.32], [-0.62, 4.47, 21.5], [-4.99, 2.71, 22.98], [-3.8, 5.42, 23.19], [-3.04, 1.63, 23.36], [-0.02, 4.55, 23.43], [-1.33, 0.05, 24.15], [-1.65, 3.31, 23.98], [-2.76, 4.77, 24.94], [-6.1, 2.29, 25.19], [-5.44, 4.54, 25.41], [-4.04, 1.4, 25.79], [-15.89, 4.53, 6.83], [-14.82, 1.42, 7.11], [-13.91, 3.56, 7.12], [-10.96, 0.31, 7.49], [-12.17, 1.91, 7.91], [-12.71, 5.29, 8.17], [-13.78, 0.9, 8.87], [-0.04, 3.63, 8.98], [-15.56, 5.94, 9.3], [-14.41, 2.86, 9.42], [-13.08, 0.98, 10.8], [-11.96, 3.86, 11.09], [-0.02, 0.1, 11.29], [-13.76, 2.9, 11.37], [-14.88, 4.47, 12.06], [-15.39, 1.83, 12.24], [-16.51, 3.41, 12.92], [-13.76, 0.2, 13.06], [-12.8, 2.45, 13.22], [-11.67, 5.35, 13.48], [-15.84, 3.48, 14.87], [-14.72, 0.39, 15.13], [-13.76, 2.63, 15.28], [-11.01, 5.42, 15.42], [-12.13, 1.0, 16.1], [-12.63, 4.36, 16.28], [-13.76, 5.94, 16.97], [-16.51, 2.73, 17.1], [-15.55, 4.97, 17.26], [-14.42, 1.88, 17.52], [-13.09, 0.01, 18.91], [-11.97, 2.91, 19.17], [-16.51, 5.16, 19.33], [-13.76, 1.95, 19.46], [-14.88, 3.52, 20.15], [-15.39, 0.89, 20.32], [-0.0, 2.46, 21.0], [-13.78, 5.21, 21.34], [-12.79, 1.48, 21.31], [-11.45, 4.45, 21.52], [-15.71, 2.66, 22.87], [-14.99, 5.98, 23.39], [-13.64, 1.84, 23.39], [-11.09, 4.22, 23.55], [-12.87, 1.83, 25.73], [-13.08, 4.05, 23.51], [-14.26, 4.66, 25.14], [-0.06, 1.72, 24.88], [-1.0, 2.86, 26.76], [-15.77, 0.35, 26.69], [-9.98, 0.1, 39.19], [-6.79, 3.12, 39.19], [-7.3, 0.09, 39.07], [-9.47, 3.09, 39.07], [-5.28, 0.1, 37.44], [-11.5, 3.09, 37.44], [-8.39, 1.59, 36.86], [-8.39, 4.59, 36.85], [-5.84, 3.09, 36.6], [-10.93, 0.1, 36.6], [-6.77, 0.1, 35.03], [-10.0, 3.09, 35.02], [-4.25, 1.6, 34.64], [-4.26, 4.59, 34.64], [-7.4, 3.1, 34.03], [-9.37, 0.09, 34.03], [-6.38, 0.1, 32.39], [-10.39, 3.09, 32.39], [-11.6, 0.09, 32.39], [-5.17, 3.11, 32.39], [-9.37, 0.13, 30.69], [-7.4, 3.01, 30.74], [-12.59, 1.65, 30.12], [-12.5, 4.66, 30.06], [-10.07, 3.05, 29.61], [-6.69, 0.2, 29.62], [-10.96, 0.22, 28.2], [-5.87, 2.91, 28.31], [-8.39, 1.56, 27.64], [-8.31, 4.57, 28.12], [-11.9, 3.33, 27.03], [-4.85, 5.82, 26.89], [-1.73, 0.1, 39.19], [-15.05, 3.12, 39.19], [-15.56, 0.09, 39.07], [-1.21, 3.09, 39.07], [-13.53, 0.1, 37.44], [-3.24, 3.09, 37.44], [-16.64, 1.59, 36.86], [-16.64, 4.59, 36.85], [-14.1, 3.09, 36.6], [-2.67, 0.1, 36.6], [-15.02, 0.1, 35.03], [-1.75, 3.09, 35.02], [-12.51, 1.6, 34.64], [-12.51, 4.59, 34.64], [-15.66, 3.1, 34.03], [-1.11, 0.09, 34.03], [-14.63, 0.1, 32.39], [-2.14, 3.09, 32.39], [-3.35, 0.09, 32.39], [-13.42, 3.11, 32.39], [-1.08, 0.02, 30.8], [-15.71, 3.17, 30.8], [-4.16, 1.55, 30.13], [-4.32, 4.53, 30.02], [-1.77, 3.18, 29.8], [-15.01, 0.02, 29.8], [-2.52, 0.01, 28.41], [-14.28, 3.19, 28.42], [-0.13, 1.58, 28.1], [-0.12, 4.58, 27.61], [-3.07, 2.61, 27.13], [-13.66, 0.62, 27.15]], "largest_force_eV_per_A": 0.045}, "notes_on_the_results": {"known_limit": "The crystals have begun to react or mix, which the values include, where atoms have lost at least half of their shortest bonds to their own crystal and are bonded to the other: 3 O of CaSnO₃ (from Sn to Sc) and 1 Sn of CaSnO₃ (from O to Sc). Against measurements of liquid metals on crystals with a gap, this method's works of separation did worse than predicting no change. They are those of ideal, clean faces, and can be many times the measured ones, above all on diamond, SiC and nitrides. Where a line on other endings gives only their values, their warnings weren't printed. Such an ending may have a field, charge in its bands, next to no gap or rearranged atoms, as about half of those in a test of junctions did. Our DFT code often warns that a k-mesh, which is shifted off Γ, lacks the crystal's symmetry. For 107 bulk crystals with that warning, the HSE06 gaps were within 0.1 eV of VASP's. Its effect on the slabs is untested.", "warnings": ["The interface has rearranged, moving an atom of O in CaSnO₃ by 2.7 Å. The work includes that, and another search could end elsewhere."]}, "run_times": ["structure search with the learned potential PET-MAD and D3 (214 atoms): 565 s on 16 vCPUs (AMD EPYC).", "r²SCAN+rVV10 potentials and edges of a bulk crystal in our DFT code (10 atoms): 6 s on 16 vCPUs (AMD EPYC).", "HSE06 band edges of a bulk crystal in our DFT code (10 atoms): 25 s on 16 vCPUs (Intel Xeon).", "r²SCAN+rVV10 relaxation of a slab in our DFT code, 7 runs (64 to 214 atoms): 69 to 2,560 s each on 16 vCPUs (AMD EPYC).", "r²SCAN+rVV10 single point of a slab in our DFT code, 3 runs (214 atoms): 301 to 379 s each on 60 vCPUs (AMD EPYC).", "r²SCAN+rVV10 single point of a slab in our DFT code, 4 runs (64 to 150 atoms): 49 to 193 s each on 16 vCPUs (AMD EPYC, Intel Xeon)."]}